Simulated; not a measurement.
{"formula": "RaBrF", "space_group": "P4/nmm", "property": "orbital make-up of the electronic states", "method": {"name": "r²SCAN+rVV10, with Löwdin's projections of the states", "program": "our DFT code", "known_error": "In our tests on 61 crystals, our DFT code and VASP agreed within 0.05 eV on a centre and 1 point on a share nine times in ten, but another choice of orbitals often changes a share by 10 to 60% of itself, and typically moves a centre by 0.1 eV, or by 0.3 for an early metal's d and 0.7 for a metal's p."}, "notes": ["Our DFT code projects the states on free atoms' orbitals, made orthogonal by Löwdin's method, and our own script averages over energy, so counts and shares are approximate.", "A shell's centre is the mean energy of the middle 80% of its filled states, over all its element's atoms, and its marks are the means around their 10% and 90% points. Its count includes its share of the bonds, so a formally empty shell has one too.", "What a shell has below the lowest energy that is counted, as in the 2s bands of N, O and F, is left out, so its count can be short.", "Energies are from the valence-band top, and states are counted down to −12 eV. A shell may have gaps between its marks, so its centre is a mean and needn't be a level. Weight in a distant band can pull a mark far out, and the centre too.", "The shares of the highest filled and the lowest empty state are means over any states that are degenerate with them. Those within 0.3 eV can differ, since a flatter band nearby can outweigh that state.", "The empty d shell of Ra is projected on for the shares, and not for the counts.", "The d shell of Ra is wide enough to take in part of the neighbours' states, so its weight in the filled states can be too high.", "These states are calculated without spin–orbit coupling, which would split Br 4p.", "The remaining notes are on the crystal's structure and ground state.", "Nearly all the compounds of Ra from which the hull is built are copies of like elements' compounds, so a missing competing phase is likelier than usual.", "The gap of a halide in r²SCAN+rVV10 is typically 25 to 35% too narrow, by our tests.", "With spin–orbit coupling a gap in r²SCAN+rVV10 is usually too narrow, so it needn't be nearer the real one than the gap without."], "caution": "Some of these results are doubtful; see the notes after them.", "values": {"filled_shells": {"Br 4p": {"electrons_per_atom": 5.8, "centre_eV": -0.63, "lower_mark_eV": -1.5, "upper_mark_eV": -0.2}, "F 2p": {"electrons_per_atom": 5.8, "centre_eV": -2.51, "lower_mark_eV": -3.3, "upper_mark_eV": -2.0}}, "shares_within_0.3_eV_of_the_valence_band_top_percent": {"Br 4p": 91, "Ra 6d": 3, "F 2p": 3, "the rest": 3}, "shares_within_0.3_eV_of_the_conduction_band_bottom_percent": {"Ra 6d": 57, "Br 4p": 1, "F 2p": 1, "the rest": 41}, "shares_of_the_highest_filled_state_percent": {"Br 4p": 91, "F 2p": 6, "Ra 6d": 1, "the rest": 3}, "shares_of_the_lowest_empty_state_percent": {"Ra 6d": 77, "the rest": 23}}, "structure": {"origin_choice": 2, "cell": {"a": 4.645, "c": 7.5}, "sites": [["Ra", "2c", 0.25, 0.25, 0.1925], ["Br", "2c", 0.25, 0.25, 0.6537], ["F", "2a", 0.75, 0.25, 0]], "relaxed_in": "r²SCAN+rVV10", "starting_structure": "a guess, made by putting other elements into another crystal's structure, with its cell estimated from like compounds, by learned potentials and a fit to DFT's volumes"}, "ground_state": {"method": "r²SCAN+rVV10", "program": "our DFT code", "energy_above_hull_meV_per_atom": 0, "magnetic_order": "none"}, "notes_on_the_results": {"notes": ["The rest of the states lies in shells that aren't named, such as most elements' outer s, or in no orbital, as between the atoms. At the conduction-band bottom it is so large that the named shells are a poor description. Most metals' empty p shells aren't projected on, so their neighbours' counts and shares take in part of that weight."]}, "run_times": {"this_property": ["Our DFT code, r²SCAN+rVV10 single point with density of states, 2 runs (6 atoms, 144 k-points, 1,152-point k-mesh for the density of states): 12 to 17 s each on 16 vCPUs (Intel Xeon).", "Of these, the runs added for the analysis of the shells (methods run: r²SCAN+rVV10) used 3.2 vCPU-minutes.", "Of these, the runs added for the analysis of the band edges (methods run: r²SCAN+rVV10) used 4.5 vCPU-minutes.", "A calculation may also rest on runs that weren't added for it."]}}